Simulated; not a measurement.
{"series": "Adsorption of O3 on layered materials", "what_changes": "the material", "about": "These values are gathered from the members' own records, and the series may have further members that aren't given here. A pair of members is compared in the methods that have both. The methods disagree on it if two put it in opposite orders, each by more than any stated margin, and it's otherwise too close to tell if one is within that margin. Signs are counted likewise. A percentage is null where the mean size is within the margin. Agreement between methods doesn't show that they're right.", "quantities": [{"quantity": "adsorption energy, in eV", "methods_and_checks": ["Plane-wave PAW DFT, with one adsorbate in a periodic slab's cell. A learned potential proposed the poses, r²SCAN+rVV10 relaxed the best, and the other functionals took its lowest structure, which they relaxed again on metals and left as it was elsewhere, so another form may be lower in them. Each value is for the lowest structure found in which the adsorbate stays whole, counted from the clean slab and the free adsorbate, and is negative for binding. A member that reacted in every start, or in effect in its lowest structure, is missing. Reactions weren't searched for and no barrier was calculated, so a member with no remark on a lower product may be only metastable too. Members can also differ in their cell, as each one's coverage shows, and unlike surfaces in their slab's thickness and in how fully they're ended."], "members": [{"member": "a free sheet of graphene", "note": "0.8 per nm²; no bond to the surface", "r²SCAN+rVV10": -0.38, "rev-vdW-DF2": -0.39, "RPBE-D3": -0.34}, {"member": "graphite(0001)", "note": "0.8 per nm²; no bond to the surface", "r²SCAN+rVV10": -0.43, "rev-vdW-DF2": -0.43, "RPBE-D3": -0.37}, {"member": "a free monolayer of h-BN", "note": "0.7 per nm²; no bond to the surface; its class is unchecked against measurements", "r²SCAN+rVV10": -0.26, "rev-vdW-DF2": -0.22, "RPBE-D3": -0.16, "HSE06-D3": -0.12, "ωB97M-V": -0.18}, {"member": "a free monolayer of MoS₂", "note": "0.7 per nm²; no bond to the surface; the search also met a lower product of a reaction, at -2.50 eV in r²SCAN+rVV10; its class is unchecked against measurements", "r²SCAN+rVV10": -0.27, "rev-vdW-DF2": -0.25, "RPBE-D3": -0.19, "HSE06-D3": -0.18, "ωB97M-V": -0.18}, {"member": "a free monolayer of MoSe₂", "note": "0.7 per nm²; no bond to the surface; its class is unchecked against measurements; its own record has a doubt", "r²SCAN+rVV10": -0.33, "rev-vdW-DF2": -0.32, "RPBE-D3": -0.26, "HSE06-D3": -0.2}, {"member": "a free monolayer of WS₂", "note": "0.7 per nm²; no bond to the surface; its class is unchecked against measurements", "r²SCAN+rVV10": -0.28, "rev-vdW-DF2": -0.26, "RPBE-D3": -0.21, "HSE06-D3": -0.19, "ωB97M-V": -0.17}, {"member": "a free monolayer of WSe₂", "note": "0.7 per nm²; no bond to the surface; its class is unchecked against measurements; its own record has a doubt", "r²SCAN+rVV10": -0.34, "rev-vdW-DF2": -0.34, "RPBE-D3": -0.28, "HSE06-D3": -0.21}], "agreement": {"margin": 0.05, "all methods": {"on_each_member's_sign": {"agree": 7, "disagree": 0}, "on_each_pair's_order": {"agree": 10, "disagree": 0, "too_close_to_tell": 11}}, "rev-vdW-DF2 against r²SCAN+rVV10": {"on_each_member's_sign": {"agree": 7, "disagree": 0}, "on_each_pair's_order": {"agree": 13, "disagree": 0, "too_close_to_tell": 8}, "mean_difference": 0.0114, "mean_absolute_difference_as_percent_of_the_mean_size": 4.4, "mean_absolute_difference_in_changes_between_members_as_percent_of_their_mean_size": 26.6}, "RPBE-D3 against r²SCAN+rVV10": {"on_each_member's_sign": {"agree": 7, "disagree": 0}, "on_each_pair's_order": {"agree": 13, "disagree": 0, "too_close_to_tell": 8}, "mean_difference": 0.0686, "mean_absolute_difference_as_percent_of_the_mean_size": 21.0, "mean_absolute_difference_in_changes_between_members_as_percent_of_their_mean_size": 29.1}, "HSE06-D3 against r²SCAN+rVV10": {"on_each_member's_sign": {"agree": 5, "disagree": 0}, "on_each_pair's_order": {"agree": 2, "disagree": 0, "too_close_to_tell": 8}, "mean_difference": 0.116, "mean_absolute_difference_as_percent_of_the_mean_size": 39.2, "mean_absolute_difference_in_changes_between_members_as_percent_of_their_mean_size": null}, "ωB97M-V against r²SCAN+rVV10": {"on_each_member's_sign": {"agree": 3, "disagree": 0}, "on_each_pair's_order": {"agree": 0, "disagree": 0, "too_close_to_tell": 3}, "mean_difference": 0.0933, "mean_absolute_difference_as_percent_of_the_mean_size": 34.6, "mean_absolute_difference_in_changes_between_members_as_percent_of_their_mean_size": null}}}]}